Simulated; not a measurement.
{"formula": "KGdSiSe4", "space_group": "P2_1", "property": "effective masses", "method": {"name": "r²SCAN+rVV10 without spin–orbit coupling or phonons, as the bare bands' conductivity masses, averaged over each edge's carriers at 300 K", "program": "The DFT code and BoltzTraP2 26.3.1"}, "notes": ["A carrier's mass is the harmonic mean over directions.", "The distance to the next band is the least at one k-point, among the states within 0.1 eV of the edge.", "Spin–orbit coupling on its heavy atoms can change the masses markedly.", "The moments are held in their order, which a real crystal may have lost at 300 K. Another order, even of nearly the same energy, can halve or double a heavy mass.", "Values are capped at 50 mₑ. A heavier mass is only rough, and the interpolation's noise can make it far too light.", "Coordinates of k are in the reciprocal axes of the conventional cell.", "The remaining notes are on the crystal's structure and ground state.", "The gap in r²SCAN+rVV10 is typically 20 to 30% too narrow, by our tests.", "r²SCAN+rVV10 can choose the wrong magnetic order, or give one to a crystal that really has none."], "caution": "Some of these results are doubtful; see the notes after them.", "structure": {"cell": {"a": 6.667, "b": 6.923, "c": 8.813, "beta": 107.99}, "sites": [["K", "2a", 0.2427, 0, 0.4376], ["Gd", "2a", 0.2689, 0.0116, 0.9478], ["Si", "2a", 0.2826, 0.4757, 0.1798], ["Se", "2a", 0.0783, 0.4225, 0.9249], ["Se", "2a", 0.0857, 0.4749, 0.345], ["Se", "2a", 0.47, 0.738, 0.7708], ["Se", "2a", 0.4855, 0.746, 0.2126]], "relaxed_in": "r²SCAN+rVV10", "starting_structure": "a guess, made by putting other elements into another crystal's structure, and relaxing or resizing it with learned potentials"}, "values": {"electron_mass_mₑ": "over 50", "electron_masses_by_direction_mₑ": {"along b": "over 50", "at 3° from a": "over 50", "at 3° from the normal to the ab plane": "over 50"}, "electron_density_of_states_mass_mₑ": 41, "effective_density_of_conduction_states_at_300_K_per_cm3": 6.6e+21, "conduction_bottom_at": "zone-boundary point k = (0.5, 0, 0)", "distance_to_the_next_conduction_band_of_its_spin_eV": 0.0, "hole_mass_mₑ": 0.9, "hole_masses_by_direction_mₑ": {"along b": 0.33, "at 6° from the normal to the bc plane": 4.6, "at 6° from c": 9.6}, "hole_density_of_states_mass_mₑ": 2.1, "effective_density_of_valence_states_at_300_K_per_cm3": 7.9e+19, "valence_top_at": "Γ", "distance_to_the_next_valence_band_of_its_spin_eV": 0.04}, "ground_state": {"method": "r²SCAN+rVV10", "program": "dft", "energy_above_hull_meV_per_atom": 0, "magnetic_order": "antiferromagnetic", "kind_of_order_is_decided_in_this_method": false}, "notes_on_the_results": {"notes": ["The conduction band comes within 0.02 eV of its bottom at Γ too.", "Electrons, whose edge lies at the zone-boundary point k = (0.5, 0, 0): 190 mₑ along b, 210 at 3° from a and 700 at 3° from the normal to the ab plane, with a harmonic mean of 260. Their band comes within 0.02 eV of that edge at Γ, where the gap counts as direct. Their density-of-states mass, with all bands and valleys, is 40.9 mₑ. At the edge's own wavevector, the next band of its spin lies 0.02 eV higher. Among the states within 0.1 eV of the edge, that vertical distance falls to zero.", "HSE06 puts a band edge in another valley, so the masses may differ from these.", "The conduction bottom is probably gadolinium's empty 4f level, as it chiefly was in 161 of the 162 similar crystals with such heavy electrons whose edges we analysed. The electrons' masses then depend strongly on where that level falls, and in one repeat a second code's was nearly three times as heavy.", "A check of the slopes at some points suggests that the interpolation makes the electrons about 9% too heavy.", "The remaining notes are on the crystal's structure and ground state.", "The magnetic order is undecided, since the lowest states are too close to rank with confidence."], "on_the_method": {"known_error": "We have no test on magnets or on bands as narrow as its electrons', whose masses depend strongly on the functional, and whose real carriers often hop as small polarons."}}, "run_times": {"this_property": ["r²SCAN+rVV10 single point with band energies, 5 runs (14 atoms, 96 k-points, spin-polarised): from 81 s (bands at 76 k-points) to 3.2 min (bands at 267 k-points) on 16 vCPUs (Intel Xeon), summing to 12 min.", "BoltzTraP2, band interpolation and Boltzmann transport (14 atoms, 26 bands, 603 irreducible k-points): 14 s on 4 vCPUs (Intel Xeon).", "Together these used 3.3 vCPU-hours."]}}